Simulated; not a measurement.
{"material": "P2₁2₁2₁ Ag₂SiO₃(010) on P6₃/mmc BN(0001)", "family": "junctions of semiconductors and insulators", "design": {"substrate": "BN", "film": "Ag2SiO3", "fit": 1}, "method": "One abrupt interface between two stoichiometric slabs in vacuum, at 0 K, with the film strained to the substrate. Indices are on the axes of each space group's standard setting. Each crystal was relaxed beforehand in r²SCAN+rVV10 in VASP. The learned potential PET-MAD ranked its faces and endings, and with D3 chose the arrangement, and but for magnetic metals and some other magnets set the film's thinning and inner displacements and each slab's far face, which DFT holds as they are. r²SCAN+rVV10 in our DFT code (PAW, 480 eV, dipole correction) relaxed up to 6 Å on each side of the interface, and the same atoms of each slab alone, for up to three pairs of endings. The values are those of the pair with the highest work of separation less the cost of its two cuts, which is the potential's less what the bare slabs gain in DFT. Band edges are those of the unstrained bulk crystals in HSE06, plus any spin–orbit shift from r²SCAN in VASP, lined up by the atoms' potentials in each slab's middle, and followed to the interface along any field there.", "check_against_measurements": {"summary": "The valence offsets were compared with published measurements on 103 pairs, whatever face was measured, and the conduction offsets on 40, many of them derived from measured gaps. They were 0.91 and 0.93 eV off (root mean square). Half of the valence offsets were within 0.38 eV, but 19 missed by over 1 eV, and the worst by 3.9 eV. Sorted afterwards, those with a face that is said to be made neutral by a partly filled plane, or with a warning of a field, did no better than predicting no change, and those with a gap of over 6 eV were about 1.2 eV off. The work and the dipole are unchecked. About a fifth of the library was added after this comparison: most of its magnets, ordered alloys and semimetals, every crystal of over 24 atoms, and those with Pr, Nd or a noble gas.", "properties": {"valence offset": {"bar": "missed, with a mean error in a change of 0.92 eV, against a bar of 0.35 and 1.76 for predicting no change", "least_change_taken_as_resolved": "0.95 eV"}, "conduction offset": {"bar": "missed, with a mean error in a change of 0.70 eV, against a bar of 0.35 and 1.42 for predicting no change", "least_change_taken_as_resolved": "0.95 eV"}}}, "warnings": ["Nothing tests how far the two crystals would react in time, or whether this interface could be grown. Other faces, endings or oxygen contents can give very different values."], "caution": "Some of these results are doubtful; see the notes after them.", "substrate": {"formula": "BN", "space_group": "P6_3/mmc", "lattice_lengths_A": [2.502, 2.502, 6.471], "face": "(0001)", "cells_in_the_ending": 1, "outer_planes_before_relaxing": "BN, BN at 3.2 Å", "on_the_relaxed_bare_face": "each element's outermost atom lies at a depth of 0.0 Å for B and 0.0 Å for N", "hse06_gap_eV": 5.52, "r2scan_rvv10_gap_without_spin_orbit_coupling_eV": 4.72, "spin_orbit_coupling_included": false, "bare_ionisation_energy_eV": 6.59, "bare_electron_affinity_eV": 1.07}, "film": {"formula": "Ag2SiO3", "space_group": "P2_12_12_1", "lattice_lengths_A": [4.551, 6.998, 9.953], "face": "(010)", "cells_in_the_ending": 1, "outer_planes_before_relaxing": "AgO, AgSiO at 1.7 Å, O at 2.0 Å, O₂ at 3.0 Å (the cut goes through a plane of Ag₂O, and leaves it partly filled, with AgO)", "on_the_relaxed_bare_face": "each element's outermost atom lies at a depth of 0.0 Å for O, 0.2 Å for Ag and 1.5 Å for Si", "note": "The lattice lengths are the unstrained crystal's, and the bare levels the strained film's.", "hse06_gap_eV": 2.02, "r2scan_rvv10_gap_without_spin_orbit_coupling_eV": 0.99, "spin_orbit_coupling_included": true, "bare_ionisation_energy_eV": 6.8, "bare_electron_affinity_eV": 4.78}, "fit": "1 cell of Ag₂SiO₃(010) on 8 of BN(0001), with [100] along [1-100], in 43.4 Å² and 180 atoms; the film is strained by +0.6% and −4.8% in the plane and +3.5% along its normal", "values": {"valence_offset_eV": -0.61, "conduction_offset_eV": -4.11, "work_of_separation_J_per_m2": 0.3, "shortest_distance_across_A": 1.63, "interface_dipole_eV": -0.39, "alignment": "staggered (type II), with the lower conduction edge in Ag₂SiO₃ and the higher valence edge in BN"}, "standard_errors": {}, "definitions": {"valence_offset_eV": "The film's valence edge less the substrate's.", "conduction_offset_eV": "The film's conduction edge less the substrate's.", "work_of_separation_J_per_m2": "The energy to part the interface into two relaxed slabs, with the film still strained.", "shortest_distance_across_A": "The shortest distance between an atom of the substrate and one of the film.", "interface_dipole_eV": "How far joining raises the film's levels against the substrate's, from where a common vacuum level puts them."}, "search": ["the learned potential PET-MAD, with D3's dispersion, relaxed 32 placings, and has a work of separation of 0.43 J/m² for this one", "BN ends, before relaxing and in one cell of its face, in BN, BN at 3.2 Å", "Ag₂SiO₃ ends, before relaxing and in one cell of its face, in AgO, AgSiO at 1.7 Å, O at 2.0 Å, O₂ at 3.0 Å (the cut goes through a plane of Ag₂O, and leaves it partly filled, with AgO)", "Ag₂SiO₃ is chiral, and the search may have laid it in either hand"], "other_endings": [], "bonding": "shortest distance across 1.63 Å (O–B, the film's atom first); contacts within 1.17 times their covalent radii and 0.7 Å of both atoms' shortest: O–B 2.3 per nm² at 1.63 Å, Ag–N 2.3 per nm² at 2.25 Å, Ag–B 2.3 per nm² at 2.46 Å", "structure": {"cell_A": [[0.0, 4.334, 0.0], [-10.009, 0.0, 0.0], [0.0, 0.0, 60.48]], "symbols": "B N B N B N B N B N B N B N B N B N B N B N B N B N B N B N B N B N B N B N B N B N B N B N B N B N B N B N B N B N B N B N B N B N B N B N B N B N B N B N B N B N B N B N B N B N B N B N B N Ag O Ag Si O O O O Si Ag Ag O O Ag Ag Si O O O O Si Ag Ag O O Ag Ag Si O O O O Si Ag Ag O O Ag Ag Si O O O O Si Ag Ag O O Ag Ag Si O O O O Si Ag Ag O O Ag Ag Si O O O O Si Ag Ag O O Ag Ag Si O O O O Si Ag O Ag", "substrate_atoms": 96, "positions_from_the_learned_potential_A": [[-7.49, 1.44, 7.88], [-6.24, 0.72, 7.88], [-6.27, 0.71, 11.2], [-7.52, 1.44, 11.2], [-7.51, 1.44, 14.57], [-6.26, 0.72, 14.57], [-6.26, 0.72, 17.81], [-7.51, 1.44, 17.81], [-7.52, 1.46, 21.17], [-6.26, 0.73, 21.15], [-6.28, 0.74, 24.49], [-7.51, 1.46, 24.53], [-8.74, 3.61, 7.88], [-7.49, 2.89, 7.88], [-7.52, 2.88, 11.2], [-8.77, 3.6, 11.2], [-8.76, 3.61, 14.57], [-7.51, 2.89, 14.57], [-7.51, 2.89, 17.81], [-8.76, 3.61, 17.81], [-8.77, 3.62, 21.18], [-7.51, 2.9, 21.17], [-7.53, 2.9, 24.54], [-8.75, 3.62, 24.58], [-4.99, 1.44, 7.88], [-3.74, 0.72, 7.88], [-3.76, 0.71, 11.2], [-5.01, 1.44, 11.2], [-5.0, 1.44, 14.57], [-3.75, 0.72, 14.57], [-3.75, 0.72, 17.81], [-5.0, 1.44, 17.81], [-5.01, 1.46, 21.15], [-3.76, 0.73, 21.14], [-3.78, 0.74, 24.38], [-5.02, 1.46, 24.43], [-6.24, 3.61, 7.88], [-4.99, 2.89, 7.88], [-5.01, 2.88, 11.2], [-6.27, 3.6, 11.2], [-6.26, 3.61, 14.57], [-5.0, 2.89, 14.57], [-5.0, 2.89, 17.81], [-6.26, 3.61, 17.81], [-6.27, 3.62, 21.16], [-5.01, 2.9, 21.14], [-5.02, 2.91, 24.42], [-6.26, 3.63, 24.48], [-2.49, 1.44, 7.88], [-1.23, 0.72, 7.88], [-1.26, 0.71, 11.2], [-2.51, 1.44, 11.2], [-2.5, 1.44, 14.57], [-1.25, 0.72, 14.57], [-1.25, 0.72, 17.81], [-2.5, 1.44, 17.81], [-2.51, 1.46, 21.15], [-1.26, 0.73, 21.16], [-1.22, 0.72, 24.35], [-2.51, 1.47, 24.37], [-3.74, 3.61, 7.88], [-2.49, 2.89, 7.88], [-2.51, 2.88, 11.2], [-3.76, 3.6, 11.2], [-3.75, 3.61, 14.57], [-2.5, 2.89, 14.57], [-2.5, 2.89, 17.81], [-3.75, 3.61, 17.81], [-3.76, 3.62, 21.15], [-2.51, 2.9, 21.15], [-2.5, 2.93, 24.34], [-3.77, 3.63, 24.34], [-9.99, 1.44, 7.88], [-8.74, 0.72, 7.88], [-8.77, 0.71, 11.2], [-0.01, 1.44, 11.2], [0.0, 1.44, 14.57], [-8.76, 0.72, 14.57], [-8.76, 0.72, 17.81], [0.0, 1.44, 17.81], [-0.01, 1.46, 21.18], [-8.77, 0.73, 21.17], [-8.76, 0.71, 24.53], [-10.01, 1.43, 24.46], [-1.23, 3.61, 7.88], [-9.99, 2.89, 7.88], [-0.01, 2.88, 11.2], [-1.26, 3.6, 11.2], [-1.25, 3.61, 14.57], [0.0, 2.89, 14.57], [0.0, 2.89, 17.81], [-1.25, 3.61, 17.81], [-1.26, 3.62, 21.17], [-0.01, 2.9, 21.17], [-0.02, 2.89, 24.89], [-1.27, 3.62, 24.36], [-7.52, 3.62, 52.38], [-8.69, 1.02, 52.6], [-5.61, 0.59, 50.75], [-8.81, 1.54, 51.1], [-7.3, 2.17, 50.73], [-0.0, 2.62, 50.88], [-9.07, 0.45, 49.88], [-1.72, 0.01, 49.77], [-0.26, 3.66, 49.66], [-3.33, 3.03, 49.51], [-6.98, 3.33, 48.97], [-4.8, 1.64, 48.93], [-0.02, 3.05, 48.17], [-1.71, 1.29, 47.89], [-8.54, 1.6, 47.51], [-5.11, 1.02, 47.48], [-6.6, 0.38, 47.37], [-3.94, 4.27, 47.11], [-5.02, 2.1, 46.25], [-2.37, 2.47, 45.98], [-3.83, 3.18, 45.89], [-0.63, 3.79, 45.84], [-7.25, 3.47, 45.57], [-9.09, 0.84, 45.33], [-4.1, 3.78, 44.43], [-2.24, 1.15, 44.18], [-5.65, 0.81, 43.92], [-8.84, 1.44, 43.87], [-7.38, 2.12, 43.76], [-0.02, 2.53, 43.51], [-8.94, 0.36, 42.63], [-1.58, 4.32, 42.37], [-0.12, 3.61, 42.27], [-3.32, 3.0, 42.22], [-6.71, 3.32, 41.95], [-4.87, 1.62, 41.71], [-9.86, 3.01, 40.81], [-1.71, 1.31, 40.56], [-8.31, 1.65, 40.3], [-5.11, 1.02, 40.24], [-6.58, 0.33, 40.14], [-3.93, 4.26, 39.88], [-5.02, 2.1, 39.01], [-2.37, 2.47, 38.74], [-3.83, 3.18, 38.65], [-0.63, 3.79, 38.6], [-7.25, 3.47, 38.33], [-9.09, 0.84, 38.09], [-4.1, 3.78, 37.19], [-2.24, 1.15, 36.94], [-5.65, 0.81, 36.68], [-8.84, 1.44, 36.63], [-7.38, 2.12, 36.52], [-0.02, 2.53, 36.27], [-8.94, 0.36, 35.39], [-1.58, 4.32, 35.13], [-0.12, 3.61, 35.03], [-3.32, 3.0, 34.98], [-6.71, 3.32, 34.71], [-4.87, 1.62, 34.47], [-9.86, 3.01, 33.57], [-1.71, 1.31, 33.32], [-8.31, 1.65, 33.06], [-5.11, 1.02, 33.0], [-6.58, 0.33, 32.9], [-3.9, 4.28, 32.69], [-4.98, 2.12, 31.79], [-2.33, 2.56, 31.5], [-3.81, 3.22, 31.45], [-0.46, 3.8, 31.37], [-7.2, 3.37, 30.98], [-8.85, 0.73, 30.7], [-4.14, 3.92, 30.04], [-2.06, 1.17, 29.82], [-5.62, 0.88, 29.35], [-8.68, 1.36, 29.22], [-7.26, 2.09, 29.02], [-9.9, 2.47, 29.07], [-8.99, 0.32, 27.99], [-1.67, 4.12, 28.17], [-0.16, 3.54, 27.85], [-3.7, 2.78, 28.16], [-0.19, 2.81, 26.43], [-2.07, 1.22, 26.61]], "relaxed_positions_A": [[-7.49, 1.44, 7.88], [-6.24, 0.72, 7.88], [-6.27, 0.71, 11.2], [-7.52, 1.44, 11.2], [-7.51, 1.44, 14.57], [-6.26, 0.72, 14.57], [-6.26, 0.72, 17.81], [-7.51, 1.44, 17.81], [-7.51, 1.46, 21.14], [-6.26, 0.73, 21.13], [-6.29, 0.74, 24.43], [-7.53, 1.45, 24.47], [-8.74, 3.61, 7.88], [-7.49, 2.89, 7.88], [-7.52, 2.88, 11.2], [-8.77, 3.6, 11.2], [-8.76, 3.61, 14.57], [-7.51, 2.89, 14.57], [-7.51, 2.89, 17.81], [-8.76, 3.61, 17.81], [-8.76, 3.62, 21.14], [-7.51, 2.9, 21.14], [-7.54, 2.9, 24.48], [-8.77, 3.62, 24.53], [-4.99, 1.44, 7.88], [-3.74, 0.72, 7.88], [-3.76, 0.71, 11.2], [-5.01, 1.44, 11.2], [-5.0, 1.44, 14.57], [-3.75, 0.72, 14.57], [-3.75, 0.72, 17.81], [-5.0, 1.44, 17.81], [-5.01, 1.45, 21.12], [-3.76, 0.73, 21.13], [-3.8, 0.74, 24.36], [-5.03, 1.46, 24.4], [-6.24, 3.61, 7.88], [-4.99, 2.89, 7.88], [-5.01, 2.88, 11.2], [-6.27, 3.6, 11.2], [-6.26, 3.61, 14.57], [-5.0, 2.89, 14.57], [-5.0, 2.89, 17.81], [-6.26, 3.61, 17.81], [-6.26, 3.62, 21.13], [-5.01, 2.9, 21.12], [-5.04, 2.91, 24.37], [-6.28, 3.63, 24.43], [-2.49, 1.44, 7.88], [-1.23, 0.72, 7.88], [-1.26, 0.71, 11.2], [-2.51, 1.44, 11.2], [-2.5, 1.44, 14.57], [-1.25, 0.72, 14.57], [-1.25, 0.72, 17.81], [-2.5, 1.44, 17.81], [-2.5, 1.45, 21.12], [-1.25, 0.73, 21.13], [-1.23, 0.72, 24.31], [-2.53, 1.46, 24.4], [-3.74, 3.61, 7.88], [-2.49, 2.89, 7.88], [-2.51, 2.88, 11.2], [-3.76, 3.6, 11.2], [-3.75, 3.61, 14.57], [-2.5, 2.89, 14.57], [-2.5, 2.89, 17.81], [-3.75, 3.61, 17.81], [-3.76, 3.62, 21.12], [-2.5, 2.9, 21.13], [-2.52, 2.93, 24.32], [-3.79, 3.63, 24.33], [-9.99, 1.44, 7.88], [-8.74, 0.72, 7.88], [-8.77, 0.71, 11.2], [-0.01, 1.44, 11.2], [0.0, 1.44, 14.57], [-8.76, 0.72, 14.57], [-8.76, 0.72, 17.81], [0.0, 1.44, 17.81], [0.0, 1.46, 21.14], [-8.76, 0.73, 21.14], [-8.78, 0.71, 24.47], [-10.03, 1.43, 24.42], [-1.23, 3.61, 7.88], [-9.99, 2.89, 7.88], [-0.01, 2.88, 11.2], [-1.26, 3.6, 11.2], [-1.25, 3.61, 14.57], [0.0, 2.89, 14.57], [0.0, 2.89, 17.81], [-1.25, 3.61, 17.81], [-1.25, 3.62, 21.13], [-0.0, 2.9, 21.13], [-0.03, 2.89, 24.82], [-1.28, 3.62, 24.34], [-7.54, 3.62, 52.31], [-8.7, 1.01, 52.54], [-5.63, 0.59, 50.68], [-8.82, 1.53, 51.03], [-7.32, 2.16, 50.66], [-0.01, 2.61, 50.82], [-9.08, 0.44, 49.82], [-1.74, 0.01, 49.7], [-0.27, 3.66, 49.59], [-3.34, 3.03, 49.44], [-6.99, 3.32, 48.91], [-4.81, 1.64, 48.86], [-0.03, 3.04, 48.11], [-1.72, 1.29, 47.82], [-8.56, 1.6, 47.44], [-5.13, 1.02, 47.41], [-6.61, 0.37, 47.3], [-3.95, 4.26, 47.05], [-5.03, 2.09, 46.19], [-2.38, 2.46, 45.92], [-3.84, 3.17, 45.83], [-0.65, 3.79, 45.77], [-7.27, 3.47, 45.51], [-9.1, 0.84, 45.27], [-4.11, 3.78, 44.37], [-2.26, 1.15, 44.11], [-5.66, 0.81, 43.85], [-8.86, 1.44, 43.8], [-7.39, 2.12, 43.7], [-0.03, 2.52, 43.44], [-8.96, 0.35, 42.57], [-1.59, 4.31, 42.31], [-0.13, 3.61, 42.21], [-3.33, 2.99, 42.15], [-6.72, 3.31, 41.89], [-4.88, 1.61, 41.64], [-9.88, 3.01, 40.75], [-1.72, 1.3, 40.49], [-8.33, 1.64, 40.23], [-5.13, 1.01, 40.18], [-6.59, 0.33, 40.08], [-3.94, 4.26, 39.82], [-5.03, 2.09, 38.95], [-2.38, 2.46, 38.68], [-3.84, 3.17, 38.59], [-0.65, 3.79, 38.53], [-7.27, 3.47, 38.27], [-9.1, 0.84, 38.03], [-4.11, 3.78, 37.12], [-2.26, 1.15, 36.87], [-5.66, 0.81, 36.61], [-8.86, 1.44, 36.56], [-7.39, 2.12, 36.46], [-0.03, 2.52, 36.2], [-8.96, 0.35, 35.33], [-1.59, 4.31, 35.07], [-0.13, 3.61, 34.97], [-3.33, 2.99, 34.91], [-6.72, 3.31, 34.65], [-4.88, 1.61, 34.4], [-9.88, 3.01, 33.51], [-1.72, 1.3, 33.25], [-8.33, 1.64, 32.99], [-5.13, 1.01, 32.94], [-6.59, 0.33, 32.84], [-3.91, 4.28, 32.61], [-4.99, 2.11, 31.72], [-2.34, 2.55, 31.45], [-3.82, 3.2, 31.38], [-0.46, 3.81, 31.33], [-7.2, 3.39, 30.94], [-8.84, 0.75, 30.7], [-4.13, 3.87, 29.95], [-2.04, 1.2, 29.79], [-5.6, 0.87, 29.31], [-8.67, 1.38, 29.22], [-7.23, 2.1, 29.04], [-9.88, 2.5, 29.07], [-8.96, 0.33, 28.0], [-1.63, 4.16, 28.19], [-0.13, 3.55, 27.84], [-3.64, 2.8, 28.06], [-0.2, 2.82, 26.43], [-2.06, 1.18, 26.58]], "largest_force_eV_per_A": 0.056}, "notes_on_the_results": {"warnings": ["Ag₂SiO₃'s bare levels, and so the dipole, are those of its partly filled plane, and may be far from a real surface's. So may the line-up, where the crystals hardly bond."]}, "run_times": ["structure search with the learned potential PET-MAD and D3 (180 atoms): 713 s on 16 vCPUs (AMD EPYC).", "r²SCAN+rVV10 potentials and edges of a bulk crystal in our DFT code, 2 runs (4 to 24 atoms): 3 to 16 s each on 16 vCPUs (AMD EPYC).", "HSE06 band edges of a bulk crystal in our DFT code (4 atoms): 4 s on 16 vCPUs (AMD EPYC).", "HSE06 band edges of a bulk crystal in our DFT code (24 atoms): 9 s on 60 vCPUs (AMD EPYC).", "r²SCAN+rVV10 relaxation of a slab in our DFT code, 3 runs (84 to 180 atoms): 38 to 561 s each on 16 vCPUs (Intel Xeon).", "r²SCAN+rVV10 single point of a slab in our DFT code, 3 runs (84 to 180 atoms): 41 to 171 s each on 16 vCPUs (AMD EPYC, Intel Xeon)."]}